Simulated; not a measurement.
{"series": "The 180° wall on (010), with the tetragonal pattern reversed and the polar layers in register, which is locally Pbca, moving so that the threefold oxygens pass through the cations' plane, into the next tetrahedron along c, in HfO₂, with La in place of Hf, with a charge of −1, at (0, 0, 0) of the non-polar parent's cell", "what_changes": "the cell's width", "about": "These values are gathered from the members' own records, and the series may have further members that aren't given here. A pair of members is compared in the methods that have both. The methods disagree on it if two put it in opposite orders, each by more than any stated margin, and it's otherwise too close to tell if one is within that margin. Signs are counted likewise. A percentage is null where the mean size is within the margin. Agreement between methods doesn't show that they're right.", "quantities": [{"quantity": "the defect's binding energy to the wall, in eV", "methods_and_checks": ["Plane-wave PAW DFT at 0 K in the DFT code. The structures are r²SCAN+rVV10's, and the other methods are single points on those, scaled to their own lattices. No measured binding energy was found. In cells of 1.5 to 2.25 times the area, those of 54 cases in wurtzites changed on average by 7% of their mean size (one more took another form), three in PbTiO₃ by 27% and nine in HfO₂ by 23%."], "members": [{"member": "one defect to 53 Å²", "r²SCAN+rVV10": 0.082, "r²SCAN": 0.082, "PBEsol": 0.073, "LDA": 0.072, "HSE06": 0.079}, {"member": "one defect to 106 Å²", "r²SCAN+rVV10": 0.088, "r²SCAN": 0.087, "PBEsol": 0.077, "LDA": 0.077, "HSE06": 0.082}], "agreement": {"margin": 0.02, "all methods": {"on_each_member's_sign": {"agree": 2, "disagree": 0}, "on_each_pair's_order": {"agree": 0, "disagree": 0, "too_close_to_tell": 1}}, "r²SCAN against r²SCAN+rVV10": {"on_each_member's_sign": {"agree": 2, "disagree": 0}, "on_each_pair's_order": {"agree": 0, "disagree": 0, "too_close_to_tell": 1}, "mean_difference": -0.0005, "mean_absolute_difference_as_percent_of_the_mean_size": 0.6, "mean_absolute_difference_in_changes_between_members_as_percent_of_their_mean_size": null}, "PBEsol against r²SCAN+rVV10": {"on_each_member's_sign": {"agree": 2, "disagree": 0}, "on_each_pair's_order": {"agree": 0, "disagree": 0, "too_close_to_tell": 1}, "mean_difference": -0.01, "mean_absolute_difference_as_percent_of_the_mean_size": 11.8, "mean_absolute_difference_in_changes_between_members_as_percent_of_their_mean_size": null}, "LDA against r²SCAN+rVV10": {"on_each_member's_sign": {"agree": 2, "disagree": 0}, "on_each_pair's_order": {"agree": 0, "disagree": 0, "too_close_to_tell": 1}, "mean_difference": -0.0105, "mean_absolute_difference_as_percent_of_the_mean_size": 12.4, "mean_absolute_difference_in_changes_between_members_as_percent_of_their_mean_size": null}, "HSE06 against r²SCAN+rVV10": {"on_each_member's_sign": {"agree": 2, "disagree": 0}, "on_each_pair's_order": {"agree": 0, "disagree": 0, "too_close_to_tell": 1}, "mean_difference": -0.0045, "mean_absolute_difference_as_percent_of_the_mean_size": 5.3, "mean_absolute_difference_in_changes_between_members_as_percent_of_their_mean_size": null}}}, {"quantity": "the barrier of the step through the defect, as the mean of its two directions, less the clean wall's, in eV", "methods_and_checks": ["Plane-wave PAW DFT at 0 K in the DFT code. The structures are r²SCAN+rVV10's, and the other methods are single points on those, scaled to their own lattices. These barriers are for a periodic cell, and none has been checked against a measurement. In AlN eight defects' effects on one changed by 100% of their mean size, on average, in a cell of twice the area."], "members": [{"member": "one defect to 53 Å²", "r²SCAN+rVV10": 0.028, "r²SCAN": 0.053, "PBEsol": 0.03, "LDA": -0.009, "HSE06": 0.051}, {"member": "one defect to 106 Å²", "r²SCAN+rVV10": 0.03, "r²SCAN": 0.056, "PBEsol": 0.045, "LDA": 0.021, "HSE06": 0.06}], "agreement": {"margin": 0.02, "all methods": {"on_each_member's_sign": {"agree": 1, "disagree": 0, "too_close_to_tell": 1}, "on_each_pair's_order": {"agree": 0, "disagree": 0, "too_close_to_tell": 1}}, "r²SCAN against r²SCAN+rVV10": {"on_each_member's_sign": {"agree": 2, "disagree": 0}, "on_each_pair's_order": {"agree": 0, "disagree": 0, "too_close_to_tell": 1}, "mean_difference": 0.0255, "mean_absolute_difference_as_percent_of_the_mean_size": 87.9, "mean_absolute_difference_in_changes_between_members_as_percent_of_their_mean_size": null}, "PBEsol against r²SCAN+rVV10": {"on_each_member's_sign": {"agree": 2, "disagree": 0}, "on_each_pair's_order": {"agree": 0, "disagree": 0, "too_close_to_tell": 1}, "mean_difference": 0.0085, "mean_absolute_difference_as_percent_of_the_mean_size": 29.3, "mean_absolute_difference_in_changes_between_members_as_percent_of_their_mean_size": null}, "LDA against r²SCAN+rVV10": {"on_each_member's_sign": {"agree": 1, "disagree": 0, "too_close_to_tell": 1}, "on_each_pair's_order": {"agree": 0, "disagree": 0, "too_close_to_tell": 1}, "mean_difference": -0.023, "mean_absolute_difference_as_percent_of_the_mean_size": 79.3, "mean_absolute_difference_in_changes_between_members_as_percent_of_their_mean_size": null}, "HSE06 against r²SCAN+rVV10": {"on_each_member's_sign": {"agree": 2, "disagree": 0}, "on_each_pair's_order": {"agree": 0, "disagree": 0, "too_close_to_tell": 1}, "mean_difference": 0.0265, "mean_absolute_difference_as_percent_of_the_mean_size": 91.4, "mean_absolute_difference_in_changes_between_members_as_percent_of_their_mean_size": null}}}, {"quantity": "the highest climb to pass the defect, in the harder direction, less the clean wall's barrier, in eV", "methods_and_checks": ["Plane-wave PAW DFT at 0 K in the DFT code. The structures are r²SCAN+rVV10's, and the other methods are single points on those, scaled to their own lattices. These barriers are for a periodic cell, and none has been checked against a measurement. In AlN eight defects' effects on one changed by 100% of their mean size, on average, in a cell of twice the area."], "members": [{"member": "one defect to 53 Å²", "r²SCAN+rVV10": 0.211, "r²SCAN": 0.203, "PBEsol": 0.197, "LDA": 0.207, "HSE06": 0.193}, {"member": "one defect to 106 Å²", "r²SCAN+rVV10": 0.216, "r²SCAN": 0.205, "PBEsol": 0.195, "LDA": 0.206, "HSE06": 0.189}], "agreement": {"margin": 0.02, "all methods": {"on_each_member's_sign": {"agree": 2, "disagree": 0}, "on_each_pair's_order": {"agree": 0, "disagree": 0, "too_close_to_tell": 1}}, "r²SCAN against r²SCAN+rVV10": {"on_each_member's_sign": {"agree": 2, "disagree": 0}, "on_each_pair's_order": {"agree": 0, "disagree": 0, "too_close_to_tell": 1}, "mean_difference": -0.0095, "mean_absolute_difference_as_percent_of_the_mean_size": 4.4, "mean_absolute_difference_in_changes_between_members_as_percent_of_their_mean_size": null}, "PBEsol against r²SCAN+rVV10": {"on_each_member's_sign": {"agree": 2, "disagree": 0}, "on_each_pair's_order": {"agree": 0, "disagree": 0, "too_close_to_tell": 1}, "mean_difference": -0.0175, "mean_absolute_difference_as_percent_of_the_mean_size": 8.2, "mean_absolute_difference_in_changes_between_members_as_percent_of_their_mean_size": null}, "LDA against r²SCAN+rVV10": {"on_each_member's_sign": {"agree": 2, "disagree": 0}, "on_each_pair's_order": {"agree": 0, "disagree": 0, "too_close_to_tell": 1}, "mean_difference": -0.007, "mean_absolute_difference_as_percent_of_the_mean_size": 3.3, "mean_absolute_difference_in_changes_between_members_as_percent_of_their_mean_size": null}, "HSE06 against r²SCAN+rVV10": {"on_each_member's_sign": {"agree": 2, "disagree": 0}, "on_each_pair's_order": {"agree": 0, "disagree": 0, "too_close_to_tell": 1}, "mean_difference": -0.0225, "mean_absolute_difference_as_percent_of_the_mean_size": 10.5, "mean_absolute_difference_in_changes_between_members_as_percent_of_their_mean_size": null}}}]}